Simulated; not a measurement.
{"material": "P-3m1 Nd₂O₃(0001) on P2₁/c Ag₂SiS₃(10-1)", "family": "junctions of semiconductors and insulators", "design": {"substrate": "Ag2SiS3", "film": "Nd2O3", "fit": 1}, "method": "One abrupt interface between two stoichiometric slabs in vacuum, at 0 K, with the film strained to the substrate. Indices are on the axes of each space group's standard setting. Each crystal was relaxed beforehand in r²SCAN+rVV10 in VASP. The learned potential PET-MAD ranked its faces and endings, and with D3 chose the arrangement, and but for magnetic metals and some other magnets set the film's thinning and inner displacements and each slab's far face, which DFT holds as they are. r²SCAN+rVV10 in our DFT code (PAW, 480 eV, dipole correction) relaxed up to 6 Å on each side of the interface, and the same atoms of each slab alone, for up to three pairs of endings. The values are those of the pair with the highest work of separation less the cost of its two cuts, which is the potential's less what the bare slabs gain in DFT. Band edges are those of the unstrained bulk crystals in HSE06, plus any spin–orbit shift from r²SCAN in VASP, lined up by the atoms' potentials in each slab's middle, and followed to the interface along any field there.", "check_against_measurements": {"summary": "The valence offsets were compared with published measurements on 103 pairs, whatever face was measured, and the conduction offsets on 40, many of them derived from measured gaps. They were 0.91 and 0.93 eV off (root mean square). Half of the valence offsets were within 0.38 eV, but 19 missed by over 1 eV, and the worst by 3.9 eV. Sorted afterwards, those with a face that is said to be made neutral by a partly filled plane, or with a warning of a field, did no better than predicting no change, and those with a gap of over 6 eV were about 1.2 eV off. The work and the dipole are unchecked. About a fifth of the library was added after this comparison: most of its magnets, ordered alloys and semimetals, every crystal of over 24 atoms, and those with Pr, Nd or a noble gas.", "properties": {"valence offset": {"bar": "missed, with a mean error in a change of 0.92 eV, against a bar of 0.35 and 1.76 for predicting no change", "least_change_taken_as_resolved": "0.95 eV"}, "conduction offset": {"bar": "missed, with a mean error in a change of 0.70 eV, against a bar of 0.35 and 1.42 for predicting no change", "least_change_taken_as_resolved": "0.95 eV"}}}, "warnings": ["The 4f electrons of Nd are held in the core, as for a trivalent atom, by pslibrary's PAW files with an added f projector that was set by agreement with VASP.", "In real Nd₂O₃, 4f levels can lie inside this gap, which may then be narrower by half an eV or more, and neither code has them.", "Nothing tests how far the two crystals would react in time, or whether this interface could be grown. Other faces, endings or oxygen contents can give very different values."], "caution": "Some of these results are doubtful; see the notes after them.", "substrate": {"formula": "Ag2SiS3", "space_group": "P2_1/c", "lattice_lengths_A": [6.587, 6.612, 13.043], "face": "(10-1)", "cells_in_the_ending": 1, "outer_planes_before_relaxing": "Ag, S₂ at 0.7 Å, SiS at 1.4 Å, Ag₂ at 2.5 Å (the cut goes through a plane of S₃, and leaves it partly filled, with S₂)", "on_the_relaxed_bare_face": "each element's outermost atom lies at a depth of 0.0 Å for S, 0.1 Å for Ag and 0.8 Å for Si", "hse06_gap_eV": 2.51, "r2scan_rvv10_gap_without_spin_orbit_coupling_eV": 1.82, "spin_orbit_coupling_included": true, "bare_ionisation_energy_eV": 6.55, "bare_electron_affinity_eV": 4.04}, "film": {"formula": "Nd2O3", "space_group": "P-3m1", "lattice_lengths_A": [3.841, 3.841, 5.984], "face": "(0001)", "cells_in_the_ending": 1, "outer_planes_before_relaxing": "O, Nd at 0.6 Å, O at 2.1 Å", "on_the_relaxed_bare_face": "each element's outermost atom lies at a depth of 0.0 Å for O and 0.6 Å for Nd", "note": "The lattice lengths are the unstrained crystal's, and the bare levels the strained film's.", "hse06_gap_eV": 5.27, "r2scan_rvv10_gap_without_spin_orbit_coupling_eV": 4.22, "spin_orbit_coupling_included": true, "bare_ionisation_energy_eV": 6.77, "bare_electron_affinity_eV": 1.5}, "fit": "6 cells of Nd₂O₃(0001) on 1 of Ag₂SiS₃(10-1), with [1-100] along [010], in 76.3 Å² and 192 atoms; the film is strained by +0.1% and −0.6% in the plane and +0.5% along its normal", "values": {"valence_offset_eV": -0.0, "conduction_offset_eV": 2.76, "work_of_separation_J_per_m2": 0.38, "shortest_distance_across_A": 2.22, "interface_dipole_eV": 0.23, "alignment": "between types I and II, as the two valence edges are nearly level"}, "standard_errors": {}, "definitions": {"valence_offset_eV": "The film's valence edge less the substrate's.", "conduction_offset_eV": "The film's conduction edge less the substrate's.", "work_of_separation_J_per_m2": "The energy to part the interface into two relaxed slabs, with the film still strained.", "shortest_distance_across_A": "The shortest distance between an atom of the substrate and one of the film.", "interface_dipole_eV": "How far joining raises the film's levels against the substrate's, from where a common vacuum level puts them."}, "search": ["the learned potential PET-MAD, with D3's dispersion, relaxed 32 placings, and has a work of separation of 0.48 J/m² for this one", "Ag₂SiS₃ ends, before relaxing and in one cell of its face, in Ag, S₂ at 0.7 Å, SiS at 1.4 Å, Ag₂ at 2.5 Å (the cut goes through a plane of S₃, and leaves it partly filled, with S₂)", "Nd₂O₃ ends, before relaxing and in one cell of its face, in O, Nd at 0.6 Å, O at 2.1 Å", "the potential has no spin, and was given La in place of Nd"], "other_endings": [], "bonding": "shortest distance across 2.22 Å (O–Ag, the film's atom first); contacts within 1.17 times their covalent radii and 0.7 Å of both atoms' shortest: O–Ag 1.3 per nm² at 2.22 Å, Nd–S 3.9 per nm² at 3.15–3.41 Å", "structure": {"cell_A": [[6.612, 0.0, 0.0], [0.0, 11.539, 0.0], [0.0, 0.0, 60.48]], "symbols": "Ag S S S Si Ag Ag Ag Si S S S S S S Si Ag Ag Ag Ag Si S S S S S S Si Ag Ag Ag Ag Si S S S S S S Si Ag Ag Ag Ag Si S S S S S S Si Ag Ag Ag Ag Si S S S S S S Si Ag Ag Ag Si S S S Ag O Nd O Nd O O Nd O Nd O O Nd O Nd O O Nd O Nd O O Nd O Nd O O Nd O Nd O O Nd O Nd O O Nd O Nd O O Nd O Nd O O Nd O Nd O O Nd O Nd O O Nd O Nd O O Nd O Nd O O Nd O Nd O O Nd O Nd O O Nd O Nd O O Nd O Nd O O Nd O Nd O O Nd O Nd O O Nd O Nd O O Nd O Nd O O Nd O Nd O O Nd O Nd O O Nd O Nd O", "substrate_atoms": 72, "positions_from_the_learned_potential_A": [[2.66, 9.86, 7.84], [4.88, 8.89, 7.77], [4.2, 0.82, 7.72], [0.83, 11.3, 8.41], [5.29, 10.81, 8.51], [3.35, 1.84, 9.79], [3.8, 8.37, 10.09], [0.91, 3.63, 10.86], [0.85, 11.02, 10.55], [5.34, 10.75, 10.74], [5.0, 3.42, 10.93], [5.48, 6.8, 11.11], [1.85, 9.32, 11.3], [1.56, 1.22, 11.53], [2.25, 5.5, 11.75], [4.41, 5.21, 11.86], [3.84, 0.48, 12.29], [0.19, 8.0, 12.88], [6.21, 2.49, 13.08], [2.57, 9.78, 13.72], [2.28, 5.27, 13.93], [4.44, 4.98, 14.06], [4.98, 9.27, 14.27], [4.6, 1.23, 14.49], [1.29, 3.56, 14.62], [1.68, 7.07, 14.84], [1.13, 11.35, 15.06], [5.59, 11.06, 15.18], [5.88, 6.56, 15.4], [3.08, 2.45, 16.15], [3.53, 8.25, 16.25], [0.73, 4.15, 17.01], [1.03, 11.18, 17.22], [5.48, 10.89, 17.35], [4.94, 3.64, 17.56], [5.32, 7.14, 17.78], [2.01, 9.47, 17.91], [1.63, 1.44, 18.13], [2.18, 5.72, 18.35], [4.33, 5.43, 18.47], [4.04, 0.93, 18.69], [0.22, 8.36, 19.45], [6.39, 2.62, 19.54], [2.57, 10.05, 20.3], [2.28, 5.55, 20.52], [4.44, 5.26, 20.64], [4.98, 9.55, 20.85], [4.6, 1.51, 21.07], [1.29, 3.84, 21.2], [1.68, 7.34, 21.42], [1.13, 0.09, 21.64], [5.59, 11.34, 21.76], [5.88, 6.84, 21.98], [2.91, 2.57, 22.6], [3.45, 8.64, 22.76], [0.47, 4.49, 23.39], [1.12, 11.43, 23.82], [5.58, 11.1, 23.97], [4.81, 3.85, 24.17], [5.04, 7.34, 24.41], [2.26, 9.9, 24.61], [1.7, 1.68, 24.79], [1.97, 5.82, 24.88], [4.1, 5.59, 25.11], [4.21, 1.41, 24.84], [0.52, 8.28, 25.25], [6.54, 3.09, 25.92], [1.94, 5.8, 27.07], [4.09, 5.37, 27.27], [0.82, 4.28, 27.91], [1.5, 7.72, 27.75], [5.6, 7.47, 27.52], [2.88, 0.09, 52.76], [1.79, 2.01, 52.07], [0.68, 0.1, 50.5], [2.87, 0.09, 48.96], [1.78, 2.02, 48.26], [2.87, 0.09, 46.45], [1.77, 2.02, 45.8], [0.67, 0.09, 44.31], [2.87, 0.09, 42.83], [1.77, 2.02, 42.18], [2.87, 0.09, 40.44], [1.77, 2.02, 39.79], [0.67, 0.09, 38.3], [2.87, 0.09, 36.81], [1.77, 2.02, 36.16], [2.86, 0.08, 34.36], [1.74, 2.01, 33.65], [0.59, 0.1, 32.15], [2.87, 0.09, 30.59], [1.74, 1.9, 29.83], [2.88, 3.94, 52.76], [1.79, 5.86, 52.07], [0.68, 3.94, 50.5], [2.87, 3.94, 48.96], [1.78, 5.86, 48.26], [2.87, 3.94, 46.45], [1.77, 5.86, 45.8], [0.67, 3.94, 44.31], [2.87, 3.94, 42.83], [1.77, 5.86, 42.18], [2.87, 3.94, 40.44], [1.77, 5.86, 39.79], [0.67, 3.94, 38.3], [2.87, 3.94, 36.81], [1.77, 5.86, 36.16], [2.86, 3.98, 34.3], [1.78, 5.86, 33.52], [0.57, 3.66, 32.14], [2.79, 3.79, 30.52], [1.77, 5.86, 30.77], [6.19, 2.01, 52.76], [5.09, 3.94, 52.07], [3.98, 2.02, 50.5], [6.17, 2.01, 48.96], [5.08, 3.94, 48.26], [6.17, 2.01, 46.45], [5.08, 3.94, 45.8], [3.97, 2.01, 44.31], [6.17, 2.02, 42.83], [5.08, 3.94, 42.18], [6.17, 2.01, 40.44], [5.08, 3.94, 39.79], [3.97, 2.01, 38.3], [6.17, 2.02, 36.81], [5.08, 3.94, 36.16], [6.14, 2.0, 34.4], [5.1, 3.95, 33.63], [3.89, 2.0, 32.1], [6.15, 1.98, 30.54], [4.98, 3.89, 29.94], [2.88, 7.78, 52.76], [1.79, 9.71, 52.07], [0.68, 7.79, 50.5], [2.87, 7.78, 48.96], [1.78, 9.71, 48.26], [2.87, 7.78, 46.45], [1.77, 9.71, 45.8], [0.67, 7.78, 44.31], [2.87, 7.78, 42.83], [1.77, 9.71, 42.18], [2.87, 7.78, 40.44], [1.77, 9.71, 39.79], [0.67, 7.78, 38.3], [2.87, 7.78, 36.81], [1.77, 9.71, 36.16], [2.84, 7.75, 34.3], [1.73, 9.7, 33.66], [0.52, 8.04, 32.15], [2.85, 7.88, 30.57], [1.74, 9.77, 29.93], [6.19, 5.86, 52.76], [5.09, 7.78, 52.07], [3.98, 5.87, 50.5], [6.17, 5.86, 48.96], [5.08, 7.79, 48.26], [6.17, 5.86, 46.45], [5.08, 7.78, 45.8], [3.97, 5.86, 44.31], [6.17, 5.86, 42.83], [5.08, 7.79, 42.18], [6.17, 5.86, 40.44], [5.08, 7.78, 39.79], [3.97, 5.86, 38.3], [6.17, 5.86, 36.81], [5.08, 7.79, 36.16], [6.26, 5.84, 34.35], [5.1, 7.78, 33.65], [4.32, 5.94, 32.14], [6.07, 5.83, 30.48], [5.01, 7.81, 29.69], [6.19, 9.71, 52.76], [5.09, 0.09, 52.07], [3.98, 9.71, 50.5], [6.17, 9.71, 48.96], [5.08, 0.09, 48.26], [6.17, 9.71, 46.45], [5.08, 0.09, 45.8], [3.97, 9.71, 44.31], [6.17, 9.71, 42.83], [5.08, 0.09, 42.18], [6.17, 9.71, 40.44], [5.08, 0.09, 39.79], [3.97, 9.71, 38.3], [6.17, 9.71, 36.81], [5.08, 0.09, 36.16], [6.15, 9.74, 34.41], [5.07, 0.1, 33.67], [3.97, 9.65, 32.08], [6.15, 9.72, 30.56], [5.04, 0.08, 29.83]], "relaxed_positions_A": [[2.66, 9.86, 7.84], [4.88, 8.89, 7.77], [4.2, 0.82, 7.72], [0.83, 11.3, 8.41], [5.29, 10.81, 8.51], [3.35, 1.84, 9.79], [3.8, 8.37, 10.09], [0.91, 3.63, 10.86], [0.85, 11.02, 10.55], [5.34, 10.75, 10.74], [5.0, 3.42, 10.93], [5.48, 6.8, 11.11], [1.85, 9.32, 11.3], [1.56, 1.22, 11.53], [2.25, 5.5, 11.75], [4.41, 5.21, 11.86], [3.84, 0.48, 12.29], [0.19, 8.0, 12.88], [6.21, 2.49, 13.08], [2.57, 9.78, 13.72], [2.28, 5.27, 13.93], [4.44, 4.98, 14.06], [4.98, 9.27, 14.27], [4.6, 1.23, 14.49], [1.29, 3.56, 14.62], [1.68, 7.07, 14.84], [1.13, 11.35, 15.06], [5.59, 11.06, 15.18], [5.88, 6.56, 15.4], [3.08, 2.45, 16.15], [3.53, 8.25, 16.25], [0.73, 4.15, 17.01], [1.03, 11.18, 17.22], [5.48, 10.89, 17.35], [4.94, 3.64, 17.56], [5.32, 7.14, 17.78], [2.01, 9.47, 17.91], [1.63, 1.44, 18.13], [2.18, 5.72, 18.35], [4.33, 5.43, 18.47], [4.04, 0.93, 18.69], [0.22, 8.36, 19.45], [6.39, 2.62, 19.54], [2.57, 10.05, 20.3], [2.28, 5.55, 20.52], [4.44, 5.26, 20.64], [4.98, 9.55, 20.85], [4.6, 1.51, 21.07], [1.29, 3.84, 21.2], [1.68, 7.34, 21.42], [1.13, 0.09, 21.64], [5.59, 11.34, 21.76], [5.88, 6.84, 21.98], [2.97, 2.66, 22.64], [3.44, 8.63, 22.81], [0.58, 4.47, 23.46], [1.12, 11.46, 23.84], [5.57, 11.13, 23.96], [4.88, 3.84, 24.19], [5.15, 7.35, 24.34], [2.23, 9.91, 24.61], [1.68, 1.73, 24.77], [2.06, 5.87, 24.88], [4.19, 5.63, 25.1], [4.19, 1.42, 24.9], [0.52, 8.29, 25.45], [6.6, 3.26, 26.01], [2.07, 5.86, 27.1], [4.24, 5.45, 27.23], [0.94, 4.37, 27.97], [1.72, 7.82, 27.73], [5.85, 7.42, 27.84], [2.83, 0.07, 52.65], [1.74, 2.0, 51.96], [0.63, 0.08, 50.39], [2.81, 0.07, 48.85], [1.72, 2.0, 48.15], [2.82, 0.07, 46.34], [1.72, 2.0, 45.69], [0.62, 0.07, 44.2], [2.82, 0.07, 42.72], [1.72, 2.0, 42.07], [2.82, 0.07, 40.33], [1.72, 2.0, 39.68], [0.62, 0.07, 38.19], [2.82, 0.07, 36.7], [1.72, 2.0, 36.05], [2.8, 0.07, 34.29], [1.68, 1.99, 33.67], [0.53, 0.07, 32.19], [2.8, 0.08, 30.69], [1.67, 1.91, 29.99], [2.83, 3.92, 52.65], [1.74, 5.84, 51.96], [0.63, 3.93, 50.39], [2.81, 3.92, 48.85], [1.72, 5.84, 48.15], [2.82, 3.92, 46.34], [1.72, 5.84, 45.69], [0.62, 3.92, 44.2], [2.82, 3.92, 42.72], [1.72, 5.84, 42.07], [2.82, 3.92, 40.33], [1.72, 5.84, 39.68], [0.62, 3.92, 38.19], [2.82, 3.92, 36.7], [1.72, 5.84, 36.05], [2.79, 3.94, 34.24], [1.73, 5.85, 33.57], [0.47, 3.72, 32.17], [2.76, 3.78, 30.68], [1.75, 5.85, 30.77], [6.14, 2.0, 52.65], [5.04, 3.92, 51.96], [3.93, 2.0, 50.39], [6.12, 2.0, 48.85], [5.03, 3.92, 48.15], [6.12, 2.0, 46.34], [5.03, 3.92, 45.69], [3.92, 2.0, 44.2], [6.12, 2.0, 42.72], [5.03, 3.92, 42.07], [6.12, 2.0, 40.33], [5.03, 3.92, 39.68], [3.92, 2.0, 38.19], [6.12, 2.0, 36.7], [5.03, 3.92, 36.05], [6.09, 1.98, 34.34], [5.04, 3.93, 33.67], [3.85, 1.99, 32.14], [6.08, 1.96, 30.66], [4.93, 3.86, 29.99], [2.83, 7.77, 52.65], [1.74, 9.69, 51.96], [0.63, 7.77, 50.39], [2.81, 7.77, 48.85], [1.72, 9.69, 48.15], [2.82, 7.77, 46.34], [1.72, 9.69, 45.69], [0.62, 7.77, 44.2], [2.82, 7.77, 42.72], [1.72, 9.69, 42.07], [2.82, 7.77, 40.33], [1.72, 9.69, 39.68], [0.62, 7.77, 38.19], [2.82, 7.77, 36.7], [1.72, 9.69, 36.05], [2.8, 7.75, 34.26], [1.68, 9.68, 33.67], [0.5, 7.97, 32.21], [2.8, 7.87, 30.69], [1.68, 9.75, 30.06], [6.14, 5.84, 52.65], [5.04, 7.77, 51.96], [3.93, 5.85, 50.39], [6.12, 5.84, 48.85], [5.03, 7.77, 48.15], [6.12, 5.84, 46.34], [5.03, 7.77, 45.69], [3.92, 5.84, 44.2], [6.12, 5.84, 42.72], [5.03, 7.77, 42.07], [6.12, 5.84, 40.33], [5.03, 7.77, 39.68], [3.92, 5.84, 38.19], [6.12, 5.84, 36.7], [5.03, 7.77, 36.05], [6.19, 5.83, 34.31], [5.05, 7.75, 33.67], [4.22, 5.88, 32.22], [6.04, 5.75, 30.7], [5.0, 7.75, 29.87], [6.14, 9.69, 52.65], [5.04, 0.07, 51.96], [3.93, 9.7, 50.39], [6.12, 9.69, 48.85], [5.03, 0.07, 48.15], [6.12, 9.69, 46.34], [5.03, 0.07, 45.69], [3.92, 9.69, 44.2], [6.12, 9.69, 42.72], [5.03, 0.07, 42.07], [6.12, 9.69, 40.33], [5.03, 0.07, 39.68], [3.92, 9.69, 38.19], [6.12, 9.69, 36.7], [5.03, 0.07, 36.05], [6.1, 9.72, 34.35], [5.01, 0.07, 33.68], [3.92, 9.62, 32.13], [6.1, 9.7, 30.71], [4.97, 0.05, 29.98]], "largest_force_eV_per_A": 0.047}, "notes_on_the_results": {"warnings": ["Ag₂SiS₃'s bare levels, and so the dipole, are those of its partly filled plane, and may be far from a real surface's. So may the line-up, where the crystals hardly bond."]}, "run_times": ["structure search with the learned potential PET-MAD and D3 (192 atoms): 357 s on 16 vCPUs (AMD EPYC).", "r²SCAN+rVV10 potentials and edges of a bulk crystal in our DFT code, 2 runs (5 to 24 atoms): 8 to 13 s each on 16 vCPUs (AMD EPYC).", "HSE06 band edges of a bulk crystal in our DFT code (24 atoms): 30 s on 60 vCPUs (AMD EPYC).", "HSE06 band edges of a bulk crystal in our DFT code (5 atoms): 29 s on 16 vCPUs (AMD EPYC).", "r²SCAN+rVV10 relaxation of a slab in our DFT code, 3 runs (72 to 192 atoms): 97 to 2,837 s each on 16 vCPUs (AMD EPYC, Intel Xeon).", "r²SCAN+rVV10 single point of a slab in our DFT code, 3 runs (72 to 192 atoms): 31 to 566 s each on 16 vCPUs (AMD EPYC, Intel Xeon)."]}